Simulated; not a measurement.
{"material": "Fm-3m Al(111) on P4₂/mnm MgF₂(100)", "family": "metals on semiconductors and insulators", "design": {"substrate": "MgF2", "film": "Al", "fit": 1}, "method": "One abrupt interface between two stoichiometric slabs in vacuum, at 0 K, with the film strained to the substrate. Indices are on the axes of each space group's standard setting. Each crystal was relaxed beforehand in r²SCAN+rVV10 in VASP. The learned potential PET-MAD ranked its faces and endings, and with D3 chose the arrangement, and but for magnetic metals and some other magnets set the film's thinning and inner displacements and each slab's far face, which DFT holds as they are. r²SCAN+rVV10 in our DFT code (PAW, 480 eV, dipole correction) relaxed up to 6 Å on each side of the interface, and the same atoms of each slab alone, for up to three pairs of endings. The values are those of the pair with the highest work of separation less the cost of its two cuts, which is the potential's less what the bare slabs gain in DFT. Band edges are those of the unstrained bulk crystals in HSE06, plus any spin–orbit shift from r²SCAN in VASP, lined up by the atoms' potentials in each slab's middle, and followed to the interface along any field there.", "check_against_measurements": {"summary": "The barriers were compared with published measurements on 249 pairs, whatever face was measured and with a pair's two barriers related by its measured gap, and were 0.45 eV off for electrons and 0.53 for holes (root mean square), with the largest misses on wide gaps. Their differences between two substrates under one metal beat predicting none, though for electrons only narrowly without the gaps of over 5 eV, but those between two metals on one substrate didn't: they were 0.44 eV off against 0.38, though 70% of those measured at 0.2 eV or more had the right sign. The works were compared with those of 62 pairs, mostly from liquid drops on ceramics or glass and then raised by 28% (the median by which the solid metals' calculated surface energies exceed their liquids' measured surface tensions), and were 0.76 J/m² too high on average, most of all on nitrides, SiC and diamond, and their differences were worse than predicting none (1.04 against 0.54 J/m²). The dipole is unchecked. Where two metals' barriers were calculated to differ by 0.65 eV or more, the measured difference was typically a third of that, so a ranking of metals is the calculation's, and may not hold in real contacts. The 25 electron barriers that were calculated at 0.6 eV or less, with 1.5 eV or more for holes, were 0.5 eV too low on average. About a fifth of the library was added after this comparison: most of its magnets, ordered alloys and semimetals, every crystal of over 24 atoms, and those with Pr, Nd or a noble gas. Eleven electron barriers with those metals, seven of them Cr's, were then 0.77 eV off, or 0.43 without Cr on BN, which was 2.2 eV too low. Three more were stopped unfinished.", "properties": {"electron barrier": {"bar": "missed, with an error in a change of substrate of 0.63 eV, against a bar of 0.40 and 1.31 for predicting no change", "least_change_taken_as_resolved": "0.65 eV"}, "hole barrier": {"bar": "missed, with an error in a change of substrate of 0.80 eV, against a bar of 0.40 and 1.71 for predicting no change", "least_change_taken_as_resolved": "0.8 eV"}}, "failed": {"a barrier's change between two metals on one substrate": "an error of 0.44 eV, against a bar of 0.40 and 0.38 for predicting no change", "work of separation": "an error in a change of 1.04 J/m², against a bar of 0.45 and 0.54 for predicting no change"}}, "known_limit": "Against measurements of liquid metals on crystals with a gap, this method's works of separation did worse than predicting no change. They are those of ideal, clean faces, and can be many times the measured ones, above all on diamond, SiC and nitrides.", "warnings": ["Nothing tests how far the two crystals would react in time, or whether this interface could be grown. Other faces, endings or oxygen contents can give very different values."], "substrate": {"formula": "MgF2", "space_group": "P4_2/mnm", "lattice_lengths_A": [4.586, 4.586, 3.027], "face": "(100)", "cells_in_the_ending": 1, "outer_planes_before_relaxing": "F, Mg at 0.9 Å, F at 1.8 Å, F at 2.3 Å", "on_the_relaxed_bare_face": "each element's outermost atom lies at a depth of 0.0 Å for F and 1.0 Å for Mg", "hse06_gap_eV": 9.63, "r2scan_rvv10_gap_without_spin_orbit_coupling_eV": 8.14, "spin_orbit_coupling_included": false, "bare_ionisation_energy_eV": 11.62, "bare_electron_affinity_eV": 1.98}, "film": {"formula": "Al", "space_group": "Fm-3m", "lattice_lengths_A": [3.978, 3.978, 3.978], "face": "(111)", "cells_in_the_ending": 1, "outer_planes_before_relaxing": "Al, Al at 2.3 Å", "note": "The lattice lengths are the unstrained crystal's, and the bare levels the strained film's.", "bare_work_function_eV": 4.11}, "fit": "10 cells of Al(111) on 5 of MgF₂(100), with [21-3] along [012], in 69.4 Å² and 180 atoms; the film is strained by +2.2% and −0.9% in the plane and −0.3% along its normal", "values": {"electron_barrier_eV": 2.13, "hole_barrier_eV": 7.5, "work_of_separation_J_per_m2": 0.22, "shortest_distance_across_A": 2.19, "interface_dipole_eV": -0.0}, "standard_errors": {}, "definitions": {"electron_barrier_eV": "The substrate's conduction edge less the Fermi level.", "hole_barrier_eV": "The Fermi level less the substrate's valence edge.", "work_of_separation_J_per_m2": "The energy to part the interface into two relaxed slabs, with the film still strained.", "shortest_distance_across_A": "The shortest distance between an atom of the substrate and one of the film.", "interface_dipole_eV": "How far joining raises the film's levels against the substrate's, from where a common vacuum level puts them."}, "search": ["the learned potential PET-MAD, with D3's dispersion, relaxed 32 placings, and has a work of separation of 0.32 J/m² for this one", "MgF₂ ends, before relaxing and in one cell of its face, in F, Mg at 0.9 Å, F at 1.8 Å, F at 2.3 Å"], "other_endings": [], "bonding": "shortest distance across 2.19 Å (Al–F, the film's atom first); contacts within 1.17 times their covalent radii and 0.7 Å of both atoms' shortest: none", "structure": {"cell_A": [[-6.053, 4.586, 0.0], [-3.027, -9.173, 0.0], [0.0, 0.0, 46.08]], "symbols": "F Mg F F Mg F F Mg F F Mg F F Mg F F Mg F F Mg F F Mg F F Mg F F Mg F F Mg F F Mg F F Mg F F Mg F F Mg F F Mg F F Mg F F Mg F F Mg F F Mg F F Mg F F Mg F F Mg F F Mg F F Mg F F Mg F F Mg F F Mg F F Mg F F Mg F F Mg F F Mg F F Mg F F Mg F F Mg F F Mg F F Mg F F Mg F F Mg F F Mg F Al Al Al Al Al Al Al Al Al Al Al Al Al Al Al Al Al Al Al Al Al Al Al Al Al Al Al Al Al Al Al Al Al Al Al Al Al Al Al Al Al Al Al Al Al Al Al Al Al Al Al Al Al Al Al Al Al Al Al Al", "substrate_atoms": 120, "positions_from_the_learned_potential_A": [[-6.05, -2.95, 7.04], [-4.54, -2.35, 8.02], [-6.05, -1.28, 8.87], [-4.54, -3.63, 9.48], [-6.05, -4.58, 10.36], [-4.54, -0.93, 11.24], [-6.05, -3.21, 11.77], [-4.54, -2.29, 12.67], [-6.05, -1.39, 13.57], [-4.54, -3.68, 14.05], [-6.05, -4.59, 14.96], [-4.54, -0.9, 15.86], [-6.05, -3.2, 16.35], [-4.54, -2.29, 17.25], [-6.05, -1.39, 18.16], [-4.54, -3.68, 18.64], [-6.05, -4.59, 19.55], [-4.53, -0.92, 20.48], [-6.04, -3.26, 21.03], [-4.54, -2.29, 21.87], [-6.06, -1.34, 22.71], [-4.53, -3.55, 23.44], [-6.02, -4.65, 24.22], [-4.53, -0.8, 25.02], [-6.05, 1.64, 7.04], [-4.54, 2.24, 8.02], [-6.05, 3.31, 8.87], [-4.54, 0.95, 9.48], [-6.05, 0.0, 10.36], [-7.57, -5.51, 11.24], [-6.05, 1.37, 11.77], [-4.54, 2.29, 12.67], [-6.05, 3.2, 13.57], [-4.54, 0.9, 14.05], [-6.05, 0.0, 14.96], [-7.57, -5.49, 15.86], [-6.05, 1.39, 16.35], [-4.54, 2.29, 17.25], [-6.05, 3.2, 18.16], [-4.54, 0.9, 18.64], [-6.05, 0.0, 19.55], [-7.57, -5.49, 20.47], [-6.06, 1.35, 21.01], [-4.55, 2.31, 21.84], [-6.08, 3.26, 22.79], [-4.57, 1.07, 23.39], [-6.07, -0.05, 24.15], [-7.64, -5.44, 25.19], [-3.03, -2.95, 7.04], [-1.51, -2.35, 8.02], [-3.03, -1.28, 8.87], [-1.51, -3.63, 9.48], [-3.03, -4.58, 10.36], [-1.51, -0.93, 11.24], [-3.03, -3.21, 11.77], [-1.51, -2.29, 12.67], [-3.03, -1.39, 13.57], [-1.51, -3.68, 14.05], [-3.03, -4.59, 14.96], [-1.51, -0.9, 15.86], [-3.03, -3.2, 16.35], [-1.51, -2.29, 17.25], [-3.03, -1.39, 18.16], [-1.51, -3.68, 18.64], [-3.03, -4.59, 19.55], [-1.51, -0.91, 20.48], [-3.03, -3.25, 21.03], [-1.52, -2.29, 21.85], [-3.0, -1.34, 22.76], [-1.52, -3.54, 23.41], [-3.02, -4.67, 24.15], [-1.53, -0.45, 25.3], [-3.03, 1.64, 7.04], [-4.54, -6.94, 8.02], [-6.05, -5.86, 8.87], [-1.51, 0.95, 9.48], [-3.03, 0.0, 10.36], [-4.54, -5.51, 11.24], [-3.03, 1.37, 11.77], [-4.54, -6.88, 12.67], [-6.05, -5.97, 13.57], [-1.51, 0.9, 14.05], [-3.03, 0.0, 14.96], [-4.54, -5.49, 15.86], [-3.03, 1.39, 16.35], [-4.54, -6.88, 17.25], [-6.05, -5.97, 18.16], [-1.51, 0.9, 18.64], [-3.03, 0.0, 19.55], [-4.54, -5.5, 20.46], [-3.04, 1.35, 21.01], [-4.55, -6.86, 21.83], [-6.08, -5.92, 22.75], [-1.53, 1.01, 23.33], [-3.07, 0.02, 24.12], [-4.52, -5.52, 25.0], [-3.03, -7.53, 7.04], [-7.57, -2.35, 8.02], [-3.03, -5.86, 8.87], [-7.57, -3.63, 9.48], [-3.03, -9.17, 10.36], [-7.57, -0.93, 11.24], [-3.03, -7.8, 11.77], [-7.57, -2.29, 12.67], [-3.03, -5.97, 13.57], [-7.57, -3.68, 14.05], [0.0, 0.0, 14.96], [-7.57, -0.9, 15.86], [-3.03, -7.78, 16.35], [-7.57, -2.29, 17.25], [-3.03, -5.97, 18.16], [-7.57, -3.68, 18.64], [0.0, 0.0, 19.55], [-7.56, -0.92, 20.46], [-3.02, -7.85, 21.03], [-7.56, -2.3, 21.84], [-3.02, -5.94, 22.7], [-7.53, -3.58, 23.45], [-3.03, -9.13, 24.14], [-7.56, -0.84, 25.04], [-3.97, -7.9, 39.04], [-2.56, 0.98, 36.73], [-5.09, -6.64, 34.45], [-3.98, -7.86, 32.16], [-2.55, 1.01, 29.87], [-5.08, -6.63, 27.6], [-7.3, -4.23, 39.04], [-8.92, -4.52, 36.73], [-8.41, -2.97, 34.45], [-7.3, -4.19, 32.16], [-8.92, -4.51, 29.84], [-8.46, -2.97, 27.61], [-6.39, 3.11, 39.04], [-1.95, -1.77, 36.73], [-1.45, -0.22, 34.45], [-6.4, 3.14, 32.16], [-1.93, -1.71, 29.86], [-1.47, -0.24, 27.34], [-2.46, -3.31, 39.04], [-4.07, -3.6, 36.73], [-3.57, -2.05, 34.45], [-2.46, -3.28, 32.16], [-4.07, -3.57, 29.91], [-3.57, -2.06, 27.63], [-4.58, -5.14, 39.04], [-6.19, -5.44, 36.73], [-5.69, -3.89, 34.45], [-4.58, -5.11, 32.16], [-6.21, -5.4, 29.86], [-5.7, -3.82, 27.62], [-3.67, 2.19, 39.04], [-5.28, 1.9, 36.73], [-4.78, 3.45, 34.45], [-3.67, 2.23, 32.16], [-5.28, 1.96, 29.86], [-4.72, 3.49, 27.21], [-5.79, 0.36, 39.04], [-7.4, 0.07, 36.73], [-6.9, 1.62, 34.45], [-5.79, 0.39, 32.16], [-7.39, 0.11, 29.92], [-6.84, 1.64, 27.6], [-7.91, -1.48, 39.04], [-3.47, -6.35, 36.73], [-2.97, -4.8, 34.45], [-7.91, -1.44, 32.16], [-3.48, -6.33, 29.91], [-2.95, -4.77, 27.69], [-3.06, -0.56, 39.04], [-4.68, -0.85, 36.73], [-4.18, 0.7, 34.45], [-3.07, -0.52, 32.16], [-4.67, -0.81, 29.9], [-4.16, 0.74, 27.62], [-5.18, -2.39, 39.04], [-6.8, -2.69, 36.73], [-6.3, -1.14, 34.45], [-5.19, -2.36, 32.16], [-6.81, -2.66, 29.9], [-6.31, -1.11, 27.67]], "relaxed_positions_A": [[-6.05, -2.95, 7.04], [-4.54, -2.35, 8.02], [-6.05, -1.28, 8.87], [-4.54, -3.63, 9.48], [-6.05, -4.58, 10.36], [-4.54, -0.93, 11.24], [-6.05, -3.21, 11.77], [-4.54, -2.29, 12.67], [-6.05, -1.39, 13.57], [-4.54, -3.68, 14.05], [-6.05, -4.59, 14.96], [-4.54, -0.9, 15.86], [-6.05, -3.2, 16.35], [-4.54, -2.29, 17.25], [-6.05, -1.39, 18.16], [-4.54, -3.68, 18.64], [-6.05, -4.59, 19.55], [-4.53, -0.93, 20.43], [-6.04, -3.24, 20.99], [-4.53, -2.28, 21.89], [-6.05, -1.28, 22.65], [-4.54, -3.56, 23.4], [-6.05, -4.66, 24.19], [-4.52, -0.89, 24.94], [-6.05, 1.64, 7.04], [-4.54, 2.24, 8.02], [-6.05, 3.31, 8.87], [-4.54, 0.95, 9.48], [-6.05, 0.0, 10.36], [-7.57, -5.51, 11.24], [-6.05, 1.37, 11.77], [-4.54, 2.29, 12.67], [-6.05, 3.2, 13.57], [-4.54, 0.9, 14.05], [-6.05, 0.0, 14.96], [-7.57, -5.49, 15.86], [-6.05, 1.39, 16.35], [-4.54, 2.29, 17.25], [-6.05, 3.2, 18.16], [-4.54, 0.9, 18.64], [-6.05, 0.0, 19.55], [-7.58, -5.51, 20.43], [-6.06, 1.36, 21.0], [-4.56, 2.32, 21.87], [-6.08, 3.28, 22.75], [-4.56, 1.07, 23.39], [-6.06, -0.07, 24.17], [-7.6, -5.41, 25.08], [-3.03, -2.95, 7.04], [-1.51, -2.35, 8.02], [-3.03, -1.28, 8.87], [-1.51, -3.63, 9.48], [-3.03, -4.58, 10.36], [-1.51, -0.93, 11.24], [-3.03, -3.21, 11.77], [-1.51, -2.29, 12.67], [-3.03, -1.39, 13.57], [-1.51, -3.68, 14.05], [-3.03, -4.59, 14.96], [-1.51, -0.9, 15.86], [-3.03, -3.2, 16.35], [-1.51, -2.29, 17.25], [-3.03, -1.39, 18.16], [-1.51, -3.68, 18.64], [-3.03, -4.59, 19.55], [-1.51, -0.93, 20.43], [-3.03, -3.24, 21.0], [-1.51, -2.29, 21.87], [-2.99, -1.3, 22.72], [-1.52, -3.53, 23.41], [-3.03, -4.68, 24.16], [-1.51, -0.47, 25.29], [-3.03, 1.64, 7.04], [-4.54, -6.94, 8.02], [-6.05, -5.86, 8.87], [-1.51, 0.95, 9.48], [-3.03, 0.0, 10.36], [-4.54, -5.51, 11.24], [-3.03, 1.37, 11.77], [-4.54, -6.88, 12.67], [-6.05, -5.97, 13.57], [-1.51, 0.9, 14.05], [-3.03, 0.0, 14.96], [-4.54, -5.49, 15.86], [-3.03, 1.39, 16.35], [-4.54, -6.88, 17.25], [-6.05, -5.97, 18.16], [-1.51, 0.9, 18.64], [-3.03, 0.0, 19.55], [-4.54, -5.52, 20.41], [-3.04, 1.36, 20.98], [-4.55, -6.86, 21.84], [-6.07, -5.89, 22.68], [-1.52, 1.01, 23.32], [-3.05, 0.01, 24.16], [-4.54, -5.56, 24.92], [-3.03, -7.53, 7.04], [-7.57, -2.35, 8.02], [-3.03, -5.86, 8.87], [-7.57, -3.63, 9.48], [-3.03, -9.17, 10.36], [-7.57, -0.93, 11.24], [-3.03, -7.8, 11.77], [-7.57, -2.29, 12.67], [-3.03, -5.97, 13.57], [-7.57, -3.68, 14.05], [0.0, 0.0, 14.96], [-7.57, -0.9, 15.86], [-3.03, -7.78, 16.35], [-7.57, -2.29, 17.25], [-3.03, -5.97, 18.16], [-7.57, -3.68, 18.64], [0.0, 0.0, 19.55], [-7.56, -0.94, 20.41], [-3.02, -7.82, 20.98], [-7.56, -2.28, 21.85], [-3.03, -5.89, 22.64], [-7.55, -3.56, 23.37], [-3.01, -9.14, 24.17], [-7.56, -0.94, 24.93], [-3.96, -7.94, 39.2], [-2.54, 0.94, 36.89], [-5.07, -6.68, 34.61], [-3.96, -7.91, 32.32], [-2.53, 0.97, 29.93], [-5.06, -6.64, 27.65], [-7.29, -4.27, 39.2], [-8.9, -4.56, 36.89], [-8.4, -3.01, 34.61], [-7.29, -4.24, 32.32], [-8.92, -4.53, 29.91], [-8.43, -2.96, 27.66], [-6.38, 3.07, 39.2], [-1.94, -1.81, 36.89], [-1.44, -0.26, 34.61], [-6.38, 3.1, 32.32], [-1.94, -1.76, 29.92], [-1.44, -0.25, 27.46], [-2.44, -3.35, 39.2], [-4.06, -3.65, 36.89], [-3.56, -2.1, 34.61], [-2.45, -3.32, 32.32], [-4.07, -3.59, 29.98], [-3.57, -2.07, 27.67], [-4.56, -5.19, 39.2], [-6.18, -5.48, 36.89], [-5.68, -3.93, 34.61], [-4.57, -5.15, 32.32], [-6.2, -5.45, 29.95], [-5.68, -3.86, 27.7], [-3.65, 2.15, 39.2], [-5.27, 1.86, 36.89], [-4.77, 3.41, 34.61], [-3.66, 2.18, 32.32], [-5.27, 1.9, 29.93], [-4.75, 3.46, 27.54], [-5.77, 0.31, 39.2], [-7.39, 0.02, 36.89], [-6.89, 1.57, 34.61], [-5.78, 0.35, 32.32], [-7.39, 0.08, 29.98], [-6.85, 1.6, 27.63], [-7.89, -1.52, 39.2], [-3.45, -6.4, 36.89], [-2.95, -4.85, 34.61], [-7.9, -1.49, 32.32], [-3.47, -6.37, 29.98], [-2.95, -4.79, 27.74], [-3.05, -0.6, 39.2], [-4.66, -0.9, 36.89], [-4.16, 0.65, 34.61], [-3.05, -0.57, 32.32], [-4.67, -0.84, 29.97], [-4.14, 0.7, 27.67], [-5.17, -2.44, 39.2], [-6.78, -2.73, 36.89], [-6.28, -1.18, 34.61], [-5.17, -2.4, 32.32], [-6.81, -2.69, 29.98], [-6.29, -1.14, 27.72]], "largest_force_eV_per_A": 0.045}, "run_times": ["structure search with the learned potential PET-MAD and D3 (180 atoms): 325 s on 16 vCPUs (AMD EPYC).", "r²SCAN+rVV10 potentials and edges of a bulk crystal in our DFT code (6 atoms): 3 s on 16 vCPUs (AMD EPYC).", "HSE06 band edges of a bulk crystal in our DFT code (6 atoms): 5 s on 16 vCPUs (Intel Xeon).", "r²SCAN+rVV10 relaxation of a slab in our DFT code, 3 runs (60 to 180 atoms): 24 to 334 s each on 16 vCPUs (AMD EPYC).", "r²SCAN+rVV10 single point of a slab in our DFT code, 3 runs (60 to 180 atoms): 29 to 310 s each on 16 vCPUs (AMD EPYC)."]}